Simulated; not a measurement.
{"title": "Al (adatom) + In (top layer) → Al (top layer) + In (adatom), on InAs(110)", "sort": "incorporation of an adatom", "process": "epitaxy on InAs from the vapour, or its doping, pretreatment or contamination", "equation": "Al (adatom) + In (top layer) → Al (top layer) + In (adatom)", "surface": "InAs(110): unreconstructed, and the face of cleavage rather than the usual one of growth. It is clean.", "series": [{"series": "incorporation of an adatom, as the crystal changes (dopant: Al; its sublattice: cation sites; face: (110); cover: none)", "what_changes": "the crystal", "here": "InAs"}, {"series": "incorporation of an adatom, as the dopant changes (its sublattice: cation sites; crystal: InAs; face: (110); cover: none)", "what_changes": "the dopant", "here": "Al"}], "method": {"slab": "The slab has 5 atomic layers, and was built at the bulk's r²SCAN+rVV10 lattice constants. Its lowest layer is held, as is the underside's ending of H. The top's reconstruction and cover were chosen, and weren't tested against others. For this record DFT relaxed all but the 24 held atoms of the slab's 73 (AlIn₃₀As₃₀H₁₂), in a periodic cell of 12.90 by 12.17 Å at 90° (1.57 nm²) that is 25 Å high.", "dft": "Plane-wave PAW DFT in our DFT code, with a cutoff of 510 eV (around which the plane waves fade out), a 2×2 mesh of k-points shifted from Γ by 0.5 and 0.5 of a step, Gaussian smearing of 0.02 eV and a dipole correction. Structures were converged on r²SCAN+rVV10's own forces, to 0.03 eV/Å unless a doubt says otherwise, by our optimiser, in which a learned potential only chooses the next point. Each energy is then a single point with a search for lower electronic states, magnetic ones included. The values in HSE06-D3(BJ), rev-vdW-DF2 and RPBE are such single points on r²SCAN+rVV10's structures, and not those methods' own minima or saddles. RPBE has no dispersion term, so can put a state that dispersion binds, as it does a large adsorbed molecule, far too high.", "search": "Where a state's sites or forms were searched, that was done with the potential PET-MAD (PET-MAD-S 1.6, learned from r²SCAN without spin), with D3(BJ) added. DFT relaxed the lowest few, and its lowest is given, passing over any that were seen to have split or swapped atoms. A lower form may exist.", "warnings": "The optimiser's points go through the program's interface for dynamics, which can warn of a trajectory's energy whenever the search jumps to an unrelated structure. A real change of electronic state at a given structure shows against its single point, and is then listed as a doubt."}, "known_errors": ["This sort of energy hasn't been checked against measurements.", "On our structures, mostly of non-metals, VASP's single points repeated 133 of r²SCAN+rVV10's barriers to 0.008 eV on average (1% of their mean size), and 159 reaction energies to 0.012 eV (1%). A finer k-mesh moved such values by under 0.01 eV on average (under 1%), and by 0.17 eV at most.", "Energies are electronic ones, extrapolated to no smearing, with no zero-point, thermal or entropy terms and no spin–orbit coupling. They hold for this slab and coverage, and the slab's size wasn't varied for this case."], "values": [{"quantity": "incorporation energy", "definition": "The change in energy as an adatom of Al and one In atom of the top layer swap roles, which is negative where that is favoured. Each adatom is in the lowest place that was found near the site, other than those in which it enters the lattice, which can be lower. No path between the two was calculated.", "eV": {"r²SCAN+rVV10": -0.96, "HSE06-D3(BJ)": -0.93, "rev-vdW-DF2": -0.93, "RPBE": -1.0}, "agreement": "The slab's 3 methods with dispersion agree on the sign, and span 0.03 eV, or 3% of r²SCAN+rVV10's value. RPBE, without dispersion, has the same sign as r²SCAN+rVV10."}], "notes": ["HSE06-D3(BJ)'s values are less sure, since the program warned of the state “Al as an adatom” (gap may close)."], "states": {"about": "All of these are r²SCAN+rVV10's, unless a key names another method. An atom's number is its place in the cell, and a bonded neighbour is any atom within about 1.3 times the sum of the covalent radii, which at a saddle can be a mere contact. Atoms' moments are Hirshfeld's. A slab's gap and edges are those of the whole thin slab at its k-points, surface states and underside included, so they aren't the material's own. Those points omit Γ, so they can overstate even the slab's gap, and serve only to compare states. The dipole is the whole cell's, and is positive where its positive end is on top.", "each": [{"state": "Al as an adatom", "formula": "AlIn₃₀As₃₀H₁₂", "forms_relaxed_by_dft": 5, "bonded_neighbours_Å": {"Al73": "As11 2.66, As12 2.66, As21 2.94, In9 2.72", "In8": "As5 2.59, As4 2.60, As20 2.62"}, "bader_charges_e": {"Al73": 1.02, "In8": 0.73}, "moments_muB": {"cell": 1.0, "Al73": 0.14, "As10": 0.12}, "gap_eV": {"r²SCAN+rVV10": 0.33, "HSE06-D3(BJ)": 0.44}, "band_edges_from_the_vacuum_eV": {"r²SCAN+rVV10": {"highest_filled": -4.17, "lowest_empty": -3.84}, "HSE06-D3(BJ)": {"highest_filled": -4.13, "lowest_empty": -3.7}}, "dipole_e_Å": 0.19, "positions_Å": "As4 2.15 4.26 16.29; As5 6.46 4.27 16.34; In8 4.32 5.53 15.61; In9 8.60 5.84 16.12; As11 6.61 10.24 16.19; As12 10.60 10.24 16.20; As20 4.31 7.49 13.88; As21 8.60 7.41 13.83; Al73 8.60 8.52 16.55"}, {"state": "Al in the top layer, and the In atom that it displaced as an adatom nearby", "formula": "AlIn₃₀As₃₀H₁₂", "forms_relaxed_by_dft": 4, "bonded_neighbours_Å": {"In73": "As4 3.01, As5 3.04, In2 3.08", "Al8": "As20 2.40, As5 2.43, As4 2.43"}, "bader_charges_e": {"In73": 0.4, "Al8": 1.94}, "moments_muB": {"cell": 1.0, "In73": 0.31, "In2": 0.22}, "gap_eV": {"r²SCAN+rVV10": 0.56, "HSE06-D3(BJ)": 0.72}, "band_edges_from_the_vacuum_eV": {"r²SCAN+rVV10": {"highest_filled": -4.27, "lowest_empty": -3.71}, "HSE06-D3(BJ)": {"highest_filled": -4.27, "lowest_empty": -3.55}}, "dipole_e_Å": 0.26, "positions_Å": "In2 4.30 -0.20 16.00; As4 2.34 4.39 16.10; As5 6.25 4.37 16.11; Al8 4.30 5.62 15.37; As20 4.30 7.51 13.89; In73 4.26 2.51 17.46"}]}, "run_times": ["relaxations with the learned potential PET-MAD and D3(BJ), 2 runs (73 atoms): 67 to 133 s each on 8 vCPUs (AMD EPYC).", "r²SCAN+rVV10 relaxation in our DFT code, with the learned potential PET-MAD choosing the steps, 9 runs (73 atoms): 306 to 915 s each on 16 vCPUs (AMD EPYC).", "r²SCAN+rVV10 single point in our DFT code, with a search for lower electronic states, 9 runs (73 atoms): 171 to 689 s each on 16 vCPUs (AMD EPYC, Intel Xeon).", "rev-vdW-DF2 single point in our DFT code, with a search for lower electronic states, 2 runs (73 atoms): 233 to 238 s each on 16 vCPUs (AMD EPYC, Intel Xeon 6975P-C).", "RPBE single point in our DFT code, with a search for lower electronic states, 2 runs (73 atoms): 183 to 263 s each on 16 vCPUs (AMD EPYC, Intel Xeon).", "HSE06-D3(BJ) single point in our DFT code, with a search for lower electronic states, 2 runs (73 atoms): 25 to 27 s each on one H100."]}